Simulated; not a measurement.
{"formula": "Cs4InAsCl12", "space_group": "P4/mmm", "property": "effective masses", "method": {"name": "r²SCAN+rVV10 without spin–orbit coupling or phonons, as the bare bands' conductivity masses, averaged over each edge's carriers at 300 K", "program": "The DFT code and BoltzTraP2 26.3.1"}, "notes": ["A carrier's mass is the harmonic mean over directions.", "The distance to the next band is the least at one k-point, among the states within 0.1 eV of the edge.", "A density-of-states mass gives the effective density of states at 300 K, and can lie under the conductivity mass where a band isn't parabolic.", "Values are capped at 50 mₑ. A heavier mass is only rough, and the interpolation's noise can make it far too light.", "The calculated cell is nearly 4 copies of a smaller one. That folds the bands, so the next band can be the same one, brought from another wavevector."], "caution": "Some of these results are doubtful; see the notes after them.", "values": {"electron_mass_mₑ": 1.6, "electron_masses_by_direction_mₑ": {"in the ab plane": 1.4, "along c": 2.0}, "electron_density_of_states_mass_mₑ": 1.3, "effective_density_of_conduction_states_at_300_K_per_cm3": 3.6e+19, "distance_to_the_next_conduction_band_eV": 3.63, "hole_mass_mₑ": 2.5, "hole_masses_by_direction_mₑ": {"in the ab plane": 1.7, "along c": "over 50"}, "hole_density_of_states_mass_mₑ": 3.8, "effective_density_of_valence_states_at_300_K_per_cm3": 1.8e+20, "distance_to_the_next_valence_band_eV": 0.08}, "structure": {"cell": {"a": 7.293, "c": 9.978}, "sites": [["Cs", "4i", 0, 0.5, 0.2345], ["In", "1a", 0, 0, 0], ["As", "1d", 0.5, 0.5, 0.5], ["Cl", "2g", 0, 0, 0.2567], ["Cl", "2h", 0.5, 0.5, 0.2731], ["Cl", "4j", 0.2448, 0.2448, 0], ["Cl", "4k", 0.279, 0.279, 0.5]], "relaxed_in": "r²SCAN+rVV10", "starting_structure": "a guess, made by putting other elements into another crystal's structure, and relaxing or resizing it with learned potentials"}, "ground_state": {"method": "r²SCAN+rVV10", "program": "dft", "energy_above_hull_meV_per_atom": 0, "magnetic_order": "none"}, "notes_on_the_results": {"notes": ["Holes: 1.69 mₑ in the ab plane and 730 along c, with a harmonic mean of 2.53. Their density-of-states mass, with all bands and valleys, is 3.77 mₑ. At the edge's own wavevector, the next band lies 0.13 eV lower. Among the states within 0.1 eV of the edge, that vertical distance falls to about 0.08 eV.", "The gap of these bands, 0.72 eV, is well under HSE06's with spin–orbit coupling, 1.58, so their edges may be other states than the real ones, or have other shapes.", "The remaining notes are on the crystal's structure and ground state.", "At its size, the gap in r²SCAN+rVV10 is typically 20 to 40% too narrow, by our tests, and can be under half the real one."], "on_the_method": {"known_error": "These bands' gap is far from HSE06's, which our tests don't cover, and a light band's mass can then be off by a factor of two or more."}}, "run_times": {"this_property": ["r²SCAN+rVV10 single point with band energies, 5 runs (18 atoms, 54 k-points): from 14 s (bands at 18 k-points) to 55 s (bands at 320 k-points) on 16 vCPUs (Intel Xeon), summing to 2.9 min.", "r²SCAN+rVV10 single point with band energies (18 atoms, 54 k-points, bands at 1 k-point): 11 s on 4 vCPUs (Intel Xeon).", "BoltzTraP2, band interpolation and Boltzmann transport (18 atoms, 8 bands, 295 irreducible k-points): 4 s on 4 vCPUs (AMD EPYC).", "Together these used 47 vCPU-minutes."]}}